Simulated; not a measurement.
{"series": "Adsorption of the chlorosilanes on bare tetragonal SrTiO₃(001), TiO₂-ended", "what_changes": "the number of Cl", "about": "These values are gathered from the members' own records, and the series may have further members that aren't given here. A pair of members is compared in the methods that have both. The methods disagree on it if two put it in opposite orders, each by more than any stated margin, and it's otherwise too close to tell if one is within that margin. Signs are counted likewise. A percentage is null where the mean size is within the margin. Agreement between methods doesn't show that they're right.", "quantities": [{"quantity": "adsorption energy, in eV", "methods_and_checks": ["Plane-wave PAW DFT, with one adsorbate in a periodic slab's cell. A learned potential proposed the poses, r²SCAN+rVV10 relaxed the best, and the other functionals took its lowest structure, which they relaxed again on metals and left as it was elsewhere, so another form may be lower in them. Each value is for the lowest structure found in which the adsorbate stays whole, counted from the clean slab and the free adsorbate, and is negative for binding. A member that reacted in every start, or in effect in its lowest structure, is missing. Reactions weren't searched for and no barrier was calculated, so a member with no remark on a lower product may be only metastable too. Members can also differ in their cell, as each one's coverage shows, and unlike surfaces in their slab's thickness and in how fully they're ended."], "members": [{"member": "SiH4", "note": "0.8 per nm²; Si bonded to the surface's O at 1.67 Å; its class is unchecked against measurements", "r²SCAN+rVV10": -1.39, "rev-vdW-DF2": -1.08, "RPBE-D3": -0.98, "HSE06-D3": -1.66, "ωB97M-V": -1.47}, {"member": "SiH2Cl2", "note": "0.8 per nm²; Cl bonded to the surface's Ti at 2.43 Å; the search also met a lower product of a reaction, at -4.07 eV in r²SCAN+rVV10; its class is unchecked against measurements", "r²SCAN+rVV10": -2.26, "rev-vdW-DF2": -1.96, "RPBE-D3": -1.83, "HSE06-D3": -2.59, "ωB97M-V": -2.33}, {"member": "SiCl4", "note": "0.8 per nm²; Cl bonded to the surface's Ti at 2.42 Å; the search also met a lower product of a reaction, at -3.35 eV in r²SCAN+rVV10; its class is unchecked against measurements", "r²SCAN+rVV10": -2.14, "rev-vdW-DF2": -1.85, "RPBE-D3": -1.75, "HSE06-D3": -2.57, "ωB97M-V": -2.27}], "agreement": {"margin": 0.05, "all methods": {"on_each_member's_sign": {"agree": 3, "disagree": 0}, "on_each_pair's_order": {"agree": 2, "disagree": 0, "too_close_to_tell": 1}}, "rev-vdW-DF2 against r²SCAN+rVV10": {"on_each_member's_sign": {"agree": 3, "disagree": 0}, "on_each_pair's_order": {"agree": 3, "disagree": 0}, "mean_difference": 0.3, "mean_absolute_difference_as_percent_of_the_mean_size": 15.5, "mean_absolute_difference_in_changes_between_members_as_percent_of_their_mean_size": 2.3}, "RPBE-D3 against r²SCAN+rVV10": {"on_each_member's_sign": {"agree": 3, "disagree": 0}, "on_each_pair's_order": {"agree": 3, "disagree": 0}, "mean_difference": 0.41, "mean_absolute_difference_as_percent_of_the_mean_size": 21.2, "mean_absolute_difference_in_changes_between_members_as_percent_of_their_mean_size": 4.6}, "HSE06-D3 against r²SCAN+rVV10": {"on_each_member's_sign": {"agree": 3, "disagree": 0}, "on_each_pair's_order": {"agree": 2, "disagree": 0, "too_close_to_tell": 1}, "mean_difference": -0.343, "mean_absolute_difference_as_percent_of_the_mean_size": 17.8, "mean_absolute_difference_in_changes_between_members_as_percent_of_their_mean_size": 18.4}, "ωB97M-V against r²SCAN+rVV10": {"on_each_member's_sign": {"agree": 3, "disagree": 0}, "on_each_pair's_order": {"agree": 3, "disagree": 0}, "mean_difference": -0.0933, "mean_absolute_difference_as_percent_of_the_mean_size": 4.8, "mean_absolute_difference_in_changes_between_members_as_percent_of_their_mean_size": 6.9}}}]}